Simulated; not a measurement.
{"capacitor": "A film of wurtzite AlN (0001), 8 cation planes thick, at the polar bulk's lattice, between Al(111) electrodes, polarised upwards, with one N vacancy in the layer of cation plane 5", "model": "It's a periodic stack at 0 K, which starts as one domain with abrupt, coherent interfaces, though the search may move their outermost anions. One slab of the electrode joins the film's top to the next image's bottom, which shorts the capacitor. The cell's area is 58.3 Å², each plane has 7 of the film's cations, and the electrodes are strained onto it. Unless a change is named, the film starts stoichiometric, in whole bilayers. Polarisation is counted from the flat, layered form's, so it points to the metal-polar face.", "method": "Plane-wave PAW DFT in VASP 6.6.1 at 520 eV, with 4 irreducible k-points, Gaussian smearing of 0.15 eV and no spin. For each face the learned potential PET-MAD proposed structures, from a basin-hopping search of the registry and the outermost atoms' places, at one orientation of the electrode. Where it found several low ones, they were ranked by three DFT steps each, in a film of 6 cation planes whose middle was held as in the bulk. The whole stack's atoms and its third cell vector were then relaxed in r²SCAN+rVV10, with PET-MAD proposing the steps. Every other method is a single point on that structure. In that relaxed stack PET-MAD tried 7 anions to take. After three DFT steps its best starts had 0.00 eV and 0.01 eV (from the unrelaxed site) over the one that was relaxed in r²SCAN+rVV10, as a neutral cell. The defect repeats every 58 Å² (1.7×10¹⁴ cm⁻²), with its nearest image 8.2 Å away. A defect can trade electrons with the electrodes, and a charged one is then a sheet of charge, which can cost more than a dilute one would. The N goes to N₂ at 0 K, with no zero-point energy or correction of the molecule's binding. Where atoms took each other's sites, the defect is given where it ended. The emptied site is carried with the cation planes beside it. The bands' shifts are those of the electrostatic potential at the cations. A barrier is the distance from the Fermi level to the film's band edge, extrapolated to its outermost cations along the straight line of the electrostatic potential at its middle's atoms, whose slope is the field. In a polar (001) fluorite that line is fitted with a tail from each face, which falls to 31% a plane, so its field is the one that the middle would have without the faces' distortions. r²SCAN+rVV10's edges are those of a crystal that repeats the film's middle, on a Γ-centred mesh and without spin–orbit coupling. A layer's offset is null where it lacks a fifth or more of the bulk's anions.", "known_errors": "These energies have no measured values to be checked against. Faces of nearly the same energy can have very different barriers, and the search can miss a lower one. Between HfO₂, Hf₀.₅Zr₀.₅O₂ and ZrO₂ on one electrode, beyond the usual shift between those films, 30% of the barriers differed by over 0.25 eV (14% of their mean), and the worst by 2.5 eV, which can reverse the change on switching. So such a difference may come from the face that was found, and not from the film or electrode.", "numerical_checks": "The relaxation took 8 DFT points, and left a largest force of 0.024 eV/Å. A single point with spin ended with no moment over 0.05 µB.", "doubts": ["Some of these results are doubtful; see the notes after them."], "the_film's_bulk": {"lattice": "stress-free", "atoms_in_its_cell": 4, "that_cell's_r²SCAN+rVV10_edges_A": [3.101, 3.101, 4.968], "angles_deg": [90.0, 90.0, 120.0], "gaps_eV": {"r²SCAN+rVV10": 4.93, "PBEsol": 4.22, "LDA": 4.32, "RPBE": 4.34, "TASK": 6.01, "HSE06": 5.67}, "the_polar_phase's_r²SCAN+rVV10_polarisation_across_the_film_uC_per_cm2": 135.2, "its_PBEsol_optical_permittivity": 4.7}, "the_electrodes": {"crystal": "fcc Al", "face": "Al(111)", "r²SCAN+rVV10_bulk_a_b_c_A": [3.984, 3.984, 3.984], "principal_strains_to_fit_the_film_percent": [-2.9, -2.9], "atomic_planes": 5, "atoms_in_its_first_plane": {"Al": 9}}, "energy_to_make_it_eV": {"r²SCAN+rVV10": 6.02, "PBEsol": 5.3, "LDA": 5.81, "RPBE": 4.78, "the_methods_agree_in_sign": "yes", "PBEsol_on_a_finer_k-mesh": 5.27}, "without_the_defect": {"outcome": "It stays polar, with 100% of the bulk's polarisation across its middle.", "r²SCAN+rVV10_barriers_at_the_bottom_and_top_eV": {"for_electrons": [2.25, 2.35], "for_holes": [2.68, 2.58]}, "r²SCAN+rVV10_upward_field_MV_per_cm": 0.5}, "r²SCAN+rVV10_surroundings": {"the_emptied_site": {"height_above_the_bottom_cation_plane_A": 9.35, "its_nearest_atoms_before_A": "Al 1.88; Al 1.88; Al 1.88; Al 1.89", "and_after_A": "Al 1.93; Al 1.93; Al 1.93; Al 2.01"}, "electrons_that_the_electrode's_own_atoms_gain_at_the_bottom_and_top_by_Bader": [0.26, -0.13], "cation_planes_from_the_bottom": {"height_A": [0.0, 2.47, 4.94, 7.41, 9.94, 12.44, 14.94, 17.47], "cations'_offset_above_their_layer's_anions_A": [0.54, 0.55, 0.55, 0.55, 0.61, 0.63, 0.63, 0.66], "that_offset_in_the_bulk_A": [0.59, 0.59, 0.59, 0.59, 0.59, 0.59, 0.59, 0.59], "states_at_the_Fermi_level_per_eV_and_cation": [0.0036, 0.00035, 4.1e-05, 1.9e-05, 7.6e-05, 0.00037, 0.0044, 0.036], "cations'_mean_Bader_charge_e": [2.4, 2.4, 2.4, 2.36, 2.19, 2.4, 2.4, 2.06], "that_offset_without_the_defect_A": [0.58, 0.59, 0.59, 0.59, 0.59, 0.59, 0.59, 0.62], "the_defect's_shift_of_the_bands_against_the_Fermi_level_eV": [-0.33, -0.66, -0.99, -1.3, -1.53, -0.99, -0.52, -0.12]}}, "r²SCAN+rVV10_structure": {"formula": "N55Al101", "cell_A": [[-1.55, 8.056, 0.0], [-7.752, 2.685, 0.0], [-1.095, -1.044, 33.074]], "only_these_atoms_are_printed": "those within 4.5 Å of the defect", "the_emptied_site_x_y_z_A": [-4.67, 6.34, 9.35], "atoms_x_y_z_A": "N -4.67 2.75 6.85; N -0.02 0.07 6.85; N -7.77 8.13 6.86; N -3.12 5.44 6.86; N -6.22 5.44 6.87; N -4.67 8.13 6.87; Al -4.67 6.34 7.34; Al -3.12 3.64 7.42; Al -6.22 3.64 7.43; Al -7.78 6.34 7.43; Al -1.56 0.97 7.43; Al -6.23 9.02 7.43; Al -1.56 6.34 7.43; N -6.21 3.65 9.32; N -1.57 0.96 9.32; N -3.13 3.66 9.32; N -6.22 9.01 9.32; N -1.58 6.34 9.32; N -7.76 6.34 9.33; Al -4.67 2.76 9.94; Al -6.26 5.42 9.94; Al -7.77 8.13 9.94; Al -0.02 0.07 9.94; Al -3.08 5.42 9.94; Al -4.67 8.17 9.94; N -6.21 5.45 11.80; N -3.13 5.45 11.80; N -4.67 8.12 11.80; N -4.67 2.75 11.81; N -7.78 8.13 11.81; N -0.02 0.07 11.81; Al -6.22 3.65 12.43; Al -7.77 6.34 12.43; Al -1.56 0.97 12.44; Al -3.12 3.65 12.44; Al -4.67 6.34 12.44; Al -6.23 9.02 12.44; Al -1.57 6.34 12.44"}, "notes_on_the_results": {"doubts": ["In this stack, the bottom electrode's planes 1 and 2, counted from the film, rearranged, with atoms up to 1.2 Å (rms) from its crystal's sites.", "In the capacitor that it's compared with, the bottom electrode's planes 1 and 2, counted from the film, rearranged, with atoms up to 1.2 Å (rms) from its crystal's sites."]}, "run_times": ["r²SCAN+rVV10 relaxation of the film's bulk crystal in VASP (4 atoms): 126 s on 32 vCPUs (AMD EPYC).", "r²SCAN+rVV10, PBEsol, LDA, RPBE, TASK band edges of the film's bulk crystal in VASP (4 atoms): 22 s on 32 vCPUs (AMD EPYC).", "HSE06 band edges of the film's bulk crystal in VASP (4 atoms): 49 s on 32 vCPUs (AMD EPYC).", "r²SCAN+rVV10 Berry phases and PBEsol optical permittivity of the film's bulk crystal in VASP (4 atoms): 206 s on 32 vCPUs (Intel Xeon).", "r²SCAN+rVV10 relaxation of an electrode's bulk crystal in VASP (4 atoms): 194 s on 16 vCPUs (AMD EPYC).", "r²SCAN+rVV10 relaxation and single points of a molecule in VASP (2 atoms): 178 s on 16 vCPUs (AMD EPYC).", "search for an interface's structure with the learned potential PET-MAD, 2 runs (101 atoms): 590 to 599 s each on 32 vCPUs (AMD EPYC).", "first relaxation of a capacitor with the learned potential PET-MAD, 4 runs (129 to 157 atoms): 15 to 18 s each on 8 vCPUs (AMD EPYC).", "r²SCAN+rVV10 relaxation of a capacitor in VASP, with steps from PET-MAD, 7 runs (129 to 157 atoms): 1,293 to 2,738 s each on 32 vCPUs (AMD EPYC, Intel Xeon).", "search for a defect's site with the learned potential PET-MAD (157 atoms): 75 s on 32 vCPUs (AMD EPYC).", "r²SCAN+rVV10 single point of a capacitor in VASP, with Bader charges by critic2, 2 runs (156 to 157 atoms): 1,273 to 1,684 s each on 32 vCPUs (AMD EPYC).", "PBEsol, LDA, RPBE single points of a capacitor in VASP, 2 runs (156 to 157 atoms): 715 to 832 s each on 32 vCPUs (AMD EPYC).", "PBEsol single point of a capacitor in VASP, 2 runs (156 to 157 atoms): 420 to 482 s each on 32 vCPUs (AMD EPYC, Intel Xeon).", "r²SCAN+rVV10 single point of a capacitor with spin in VASP, 2 runs (156 to 157 atoms): 1,172 to 1,402 s each on 32 vCPUs (AMD EPYC).", "TASK single point of a capacitor in VASP (157 atoms): 613 s on 32 vCPUs (AMD EPYC).", "r²SCAN+rVV10 band edges and Berry phase of a crystal that repeats the film's middle in VASP (4 atoms): 48 s on 32 vCPUs (AMD EPYC)."]}